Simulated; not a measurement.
{"series": "Adsorption of HCl on β-Si₃N₄(0001)", "what_changes": "how the surface is ended", "about": "These values are gathered from the members' own records, and the series may have further members that aren't given here. A pair of members is compared in the methods that have both. The methods disagree on it if two put it in opposite orders, each by more than any stated margin, and it's otherwise too close to tell if one is within that margin. Signs are counted likewise. A percentage is null where the mean size is within the margin. Agreement between methods doesn't show that they're right.", "quantities": [{"quantity": "adsorption energy, in eV", "methods_and_checks": ["Plane-wave PAW DFT, with one adsorbate in a periodic slab's cell. A learned potential proposed the poses, r²SCAN+rVV10 relaxed the best, and the other functionals took its lowest structure, which they relaxed again on metals and left as it was elsewhere, so another form may be lower in them. Each value is for the lowest structure found in which the adsorbate stays whole, counted from the clean slab and the free adsorbate, and is negative for binding. A member that reacted in every start, or in effect in its lowest structure, is missing. Reactions weren't searched for and no barrier was calculated, so a member with no remark on a lower product may be only metastable too. Members can also differ in their cell, as each one's coverage shows, and unlike surfaces in their slab's thickness and in how fully they're ended."], "members": [{"member": "bare β-Si₃N₄(0001)", "note": "0.7 per nm²; Cl bonded to the surface's Si at 2.35 Å; counted from a metastable form of the clean slab; the search also met a lower product of a reaction, at -3.63 eV in r²SCAN+rVV10; its class is unchecked against measurements", "r²SCAN+rVV10": -0.77, "rev-vdW-DF2": -0.67, "RPBE-D3": -0.57, "HSE06-D3": -0.79, "ωB97M-V": -0.74}, {"member": "β-Si₃N₄(0001) with 6.0 Cl and 6.0 NH per nm²", "note": "0.7 per nm²; hydrogen-bonded; its class is unchecked against measurements", "r²SCAN+rVV10": -0.16, "rev-vdW-DF2": -0.15, "RPBE-D3": -0.17, "HSE06-D3": -0.18, "ωB97M-V": -0.16}, {"member": "β-Si₃N₄(0001) with 6.0 F and 6.0 NH per nm²", "note": "0.7 per nm²; hydrogen-bonded; its class is unchecked against measurements", "r²SCAN+rVV10": -0.26, "rev-vdW-DF2": -0.22, "RPBE-D3": -0.23, "HSE06-D3": -0.28, "ωB97M-V": -0.25}, {"member": "β-Si₃N₄(0001) with 6.0 Si–H and 6.0 NH per nm²", "note": "0.7 per nm²; hydrogen-bonded; its class is unchecked against measurements", "r²SCAN+rVV10": -0.34, "rev-vdW-DF2": -0.33, "RPBE-D3": -0.35, "HSE06-D3": -0.36, "ωB97M-V": -0.27}, {"member": "β-Si₃N₄(0001) with 6.0 NH₂ and 6.0 NH per nm²", "note": "0.7 per nm²; no bond to the surface; the search also met a lower product of a reaction, at -1.07 eV in r²SCAN+rVV10; its class is unchecked against measurements", "r²SCAN+rVV10": -0.14, "rev-vdW-DF2": -0.13, "RPBE-D3": -0.15, "HSE06-D3": -0.16, "ωB97M-V": -0.14}, {"member": "β-Si₃N₄(0001) with 6.0 OH and 6.0 NH per nm²", "note": "0.7 per nm²; hydrogen-bonded; counted from a metastable form of the clean slab; its class is unchecked against measurements", "r²SCAN+rVV10": -0.36, "rev-vdW-DF2": -0.33, "RPBE-D3": -0.29, "HSE06-D3": -0.36, "ωB97M-V": -0.28}], "agreement": {"margin": 0.05, "all methods": {"on_each_member's_sign": {"agree": 6, "disagree": 0}, "on_each_pair's_order": {"agree": 11, "disagree": 0, "too_close_to_tell": 4}}, "rev-vdW-DF2 against r²SCAN+rVV10": {"on_each_member's_sign": {"agree": 6, "disagree": 0}, "on_each_pair's_order": {"agree": 13, "disagree": 0, "too_close_to_tell": 2}, "mean_difference": 0.0333, "mean_absolute_difference_as_percent_of_the_mean_size": 9.9, "mean_absolute_difference_in_changes_between_members_as_percent_of_their_mean_size": 14.6}, "RPBE-D3 against r²SCAN+rVV10": {"on_each_member's_sign": {"agree": 6, "disagree": 0}, "on_each_pair's_order": {"agree": 13, "disagree": 0, "too_close_to_tell": 2}, "mean_difference": 0.045, "mean_absolute_difference_as_percent_of_the_mean_size": 16.3, "mean_absolute_difference_in_changes_between_members_as_percent_of_their_mean_size": 34.7}, "HSE06-D3 against r²SCAN+rVV10": {"on_each_member's_sign": {"agree": 6, "disagree": 0}, "on_each_pair's_order": {"agree": 13, "disagree": 0, "too_close_to_tell": 2}, "mean_difference": -0.0167, "mean_absolute_difference_as_percent_of_the_mean_size": 4.9, "mean_absolute_difference_in_changes_between_members_as_percent_of_their_mean_size": 2.6}, "ωB97M-V against r²SCAN+rVV10": {"on_each_member's_sign": {"agree": 6, "disagree": 0}, "on_each_pair's_order": {"agree": 11, "disagree": 0, "too_close_to_tell": 4}, "mean_difference": 0.0317, "mean_absolute_difference_as_percent_of_the_mean_size": 9.4, "mean_absolute_difference_in_changes_between_members_as_percent_of_their_mean_size": 16.4}}}]}